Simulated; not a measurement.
{"formula": "SrAu6Si2", "space_group": "P4/mmm", "property": "Bader charges", "method": {"name": "r²SCAN, with Bader's analysis of the density", "program": "our DFT code", "known_error": "In our tests on over 100 crystals, our DFT code's and VASP's mean charges of an element differed by 0.01 e in the median, and by about 0.3 e at most, in perchlorates, where our DFT code's match a calculation with all the electrons."}, "notes": ["Sites are numbered by element in the order of the structure's list, and are given only where an element's atoms differ by 0.05 e or more.", "A Bader charge is not an oxidation state: in a salt it's usually smaller, and in an alloy it also counts how the atoms share the space.", "Our own script averages the atoms' charges, and gives any maximum of the density on a bond between two like atoms of a non-metal or metalloid to those atoms.", "Electrons between the atoms, as in an electride, count as an atom's unless the density has a maximum there.", "The values leave out spin–orbit coupling."], "values": {"mean_charges_e": {"Sr": 1.44, "Au": -0.4, "Si": 0.47}, "charges_of_unlike_sites_e": {"Au1": -0.1, "Au2": -0.13, "Au3": -0.54}, "mean_basin_volumes_Å3": {"Sr": 17.2, "Au": 20.5, "Si": 15.1}}, "structure": {"cell": {"a": 4.502, "c": 8.397}, "sites": [["Sr", "1a", 0, 0, 0], ["Au", "1b", 0, 0, 0.5], ["Au", "1d", 0.5, 0.5, 0.5], ["Au", "4i", 0, 0.5, 0.2792], ["Si", "2h", 0.5, 0.5, 0.1467]], "relaxed_in": "r²SCAN", "starting_structure": "a guess, made by putting other elements into a known structure and scaling its cell"}, "ground_state": {"method": "r²SCAN", "program": "our DFT code", "energy_above_hull_meV_per_atom": 19, "magnetic_order": "none"}, "run_times": {"this_property": ["Our DFT code, r²SCAN single point with Bader charges (9 atoms, 512 k-points): 27 s on 4 vCPUs (AMD EPYC)."]}}